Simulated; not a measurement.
{"series": "Adsorption of the β-diketones on Si(111), with one H on each top Si atom", "what_changes": "the end groups", "about": "These values are gathered from the members' own records, and the series may have further members that aren't given here. A pair of members is compared in the methods that have both. The methods disagree on it if two put it in opposite orders, each by more than any stated margin, and it's otherwise too close to tell if one is within that margin. Signs are counted likewise. A percentage is null where the mean size is within the margin. Agreement between methods doesn't show that they're right.", "quantities": [{"quantity": "adsorption energy, in eV", "methods_and_checks": ["Plane-wave PAW DFT, with one adsorbate in a periodic slab's cell. A learned potential proposed the poses, r²SCAN+rVV10 relaxed the best, and the other functionals took its lowest structure, which they relaxed again on metals and left as it was elsewhere, so another form may be lower in them. Each value is for the lowest structure found in which the adsorbate stays whole, counted from the clean slab and the free adsorbate, and is negative for binding. A member that reacted in every start, or in effect in its lowest structure, is missing. Reactions weren't searched for and no barrier was calculated, so a member with no remark on a lower product may be only metastable too. Members can also differ in their cell, as each one's coverage shows, and unlike surfaces in their slab's thickness and in how fully they're ended."], "members": [{"member": "Hacac", "note": "0.9 per nm²; no bond to the surface; the search also met a lower product of a reaction, at -1.09 eV in r²SCAN+rVV10; its class is unchecked against measurements", "r²SCAN+rVV10": -0.35, "rev-vdW-DF2": -0.36, "RPBE-D3": -0.34, "HSE06-D3": -0.43, "ωB97M-V": -0.43}, {"member": "Htfac", "note": "0.9 per nm²; no bond to the surface; the search also met a lower product of a reaction, at -1.39 eV in r²SCAN+rVV10; its class is unchecked against measurements", "r²SCAN+rVV10": -0.36, "rev-vdW-DF2": -0.36, "RPBE-D3": -0.34, "HSE06-D3": -0.42, "ωB97M-V": -0.44}, {"member": "Hhfac", "note": "0.9 per nm²; no bond to the surface; the search also met a lower product of a reaction, at -1.61 eV in r²SCAN+rVV10; its class is unchecked against measurements", "r²SCAN+rVV10": -0.38, "rev-vdW-DF2": -0.35, "RPBE-D3": -0.29, "HSE06-D3": -0.39, "ωB97M-V": -0.43}], "agreement": {"margin": 0.05, "all methods": {"on_each_member's_sign": {"agree": 3, "disagree": 0}, "on_each_pair's_order": {"agree": 0, "disagree": 0, "too_close_to_tell": 3}}, "rev-vdW-DF2 against r²SCAN+rVV10": {"on_each_member's_sign": {"agree": 3, "disagree": 0}, "on_each_pair's_order": {"agree": 0, "disagree": 0, "too_close_to_tell": 3}, "mean_difference": 0.00667, "mean_absolute_difference_as_percent_of_the_mean_size": 3.7, "mean_absolute_difference_in_changes_between_members_as_percent_of_their_mean_size": null}, "RPBE-D3 against r²SCAN+rVV10": {"on_each_member's_sign": {"agree": 3, "disagree": 0}, "on_each_pair's_order": {"agree": 0, "disagree": 0, "too_close_to_tell": 3}, "mean_difference": 0.04, "mean_absolute_difference_as_percent_of_the_mean_size": 11.0, "mean_absolute_difference_in_changes_between_members_as_percent_of_their_mean_size": null}, "HSE06-D3 against r²SCAN+rVV10": {"on_each_member's_sign": {"agree": 3, "disagree": 0}, "on_each_pair's_order": {"agree": 0, "disagree": 0, "too_close_to_tell": 3}, "mean_difference": -0.05, "mean_absolute_difference_as_percent_of_the_mean_size": 13.8, "mean_absolute_difference_in_changes_between_members_as_percent_of_their_mean_size": null}, "ωB97M-V against r²SCAN+rVV10": {"on_each_member's_sign": {"agree": 3, "disagree": 0}, "on_each_pair's_order": {"agree": 0, "disagree": 0, "too_close_to_tell": 3}, "mean_difference": -0.07, "mean_absolute_difference_as_percent_of_the_mean_size": 19.3, "mean_absolute_difference_in_changes_between_members_as_percent_of_their_mean_size": null}}}]}